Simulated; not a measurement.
{"film": "amorphous In–Ga–Zn oxide (In:Ga:Zn = 3:1:2)", "defect": "one F in place of an O", "series": "F atoms in place of O in amorphous In–Ga–Zn oxide (In:Ga:Zn = 3:1:2), from site to site", "method": "Plane-wave PAW DFT in our DFT code, at the one k-point (¼, ¼, ¼) and at the film's own fixed lattice. r²SCAN found the structures, with the middle of a smooth cutoff at 330 eV in the searches and then at 540 eV. HSE06, DD-PBE0 and HISS are single points at those structures, at 510 eV. DD-PBE0 has 1/ε∞ = 0.26 of exact exchange, by the film's calculated ε∞, and HISS is a double range-separated hybrid. An even number of electrons was relaxed without spin, and then tested for a lower magnetic state in r²SCAN, but not in the hybrids. \"HSE06, relaxed\" is no single point, but has each structure converged again in HSE06. At each charge DFT relaxed starting structures about the site. Where a first round of those gave a form of the wanted sort, with an even number of electrons, a learned potential proposed more. The lowest form of that sort was taken, which needn't be the lowest in the cell. Where hops were searched, it then settled, step by step, into any lower minimum that it reaches with its charge kept, either over less than 0.2 eV or, if that minimum is no hop away, by a way no higher than its lowest hop. The film wasn't annealed about it. At +1 it's the ion F⁻ at the chosen O's site, or within 2.5 Å of it. At −1, r²SCAN searched for a form that traps two further electrons on metals, of which one lies within 4.2 Å of that site or of the ion. Where there is none, or the level (+1/−1) lies over the conduction edge, it's a shallow donor as far as this search shows, and any such trap is at most metastable. Its starts had the ion at or beside its site, so that form and level are for an ion that has had no time to diffuse away. Parting into a neutral vacancy and a distant ion is often lower, and is estimated apart, where both were calculated. That adds the vacancy's formation energy to that of the added ion that is its cell's lowest in r²SCAN, with no interaction or barrier. Charge 0 wasn't searched, since all three traps of one electron that we tested gave it to the band in a larger cell. A hop moves the defect by over 1.5 Å, or changes which anions are bonded to each other. It keeps its charge all the way, and in r²SCAN has a barrier back of at least 0.15 eV. Ways on which the charge leaves for a band weren't aimed at, and don't count. A move of under 2.5 Å counts only if the ion both loses a metal and gains one. Changing places with an O was hardly searched. A hop may only cross the void that it's in, and leaving that can take several times as much, so the lowest doesn't show how mobile it is. Its hops were aimed at places between the film's atoms. Most leave its own site vacant, though an O may move in. Those by way of a second vacancy, which may be far lower, weren't searched. A hop's barrier is r²SCAN's highest saddle over the start, with no zero-point energy or correction for images. Where it has several, those within 0.1 eV of that one were tested too, and some lower ones, as where its prefactor is large. Its rate adds the waiting time over any of them that lengthens the wait by a quarter or more in some method. An untested one may still be the slowest. A rate is along that one way, and counts no time in any minimum but the start. A hop's end may fall further. A single hop may be undone, so these aren't the activation energies of diffusion. Climbing-image nudged elastic bands (NEBs) ran towards the likeliest neighbouring minima. A saddle was sought at each hump, and any that converged was relaxed down both sides, until saddles, or NEBs with no hump, joined the two ends, or a few rounds had run. The lowest hops found are given, with each sort of end in turn. Rates are from harmonic transition-state theory with quantum modes and no thermal expansion, times Skodje and Truhlar's tunnelling factor for a parabolic barrier. A prefactor is one saddle's rate divided by exp(−barrier/kT), so it includes the zero-point energy, which the barrier leaves out. Every method's rate has r²SCAN's prefactor, in which any other mode within 15 cm⁻¹ of zero counts as 15. The modes are the whole cell's, at the lower cutoff. Structures and charges are r²SCAN's. A way that was still unjoined after a few rounds of NEBs was dropped, unless those put it under every joined hop, in which case more were run. In, Ga and Zn count as bonded to O, F or N within 2.65, 2.35 and 2.5 Å, and to Cl within 0.35 more. Two anions are bonded within 2.1 Å, or 2.3 with Cl. A metal's count of O leaves out an added O₂. Its bond to O is broken or made if it passes that length by 0.15 Å on both sides.", "film's_making": "The film is modelled by 7 cubic, periodic and stoichiometric cells of 168 atoms, with no surface and no hydrogen of their own. A learned potential cooled each from a melt, at 10 K/ps from 1,900 to 700 K, at no pressure. 1 more of this film's cells was dropped for beginning to crystallise. r²SCAN relaxed the cells to zero pressure, though a cube keeps a shear stress of about 1 GPa, and aged them: it put a vacancy (neutral, and +2) or a proton at each O, or a hydride beside each metal atom, relaxed, undid that and relaxed again, and kept any form that was over 0.04 eV lower with no O–O or metal–metal bond. A wider search can still find lower ones. A sputtered or ALD film isn't made so, and its structure may differ.", "known_errors": "At 14 sites of seven such defects in two compositions, r²SCAN's search was repeated with about twice the starts and paths. Two, of F and Cl in an O's place, found lower starts and hadn't ended. Of the others' 14 lowest barriers, eight stayed within 0.05 eV, and six fell, by 3 to 23%, so a lower hop is often missed. Converged again in cells four times as large, in r²SCAN at the lower cutoff, 13 barriers moved by 0.06 eV (root mean square; 4% of their mean), and one of them by about 20%. Another, which moves 26 atoms, didn't converge there. At the same structures, 94 r²SCAN barriers, none of them O₂'s, differed in VASP by 0.05 eV (root mean square; 4% of their mean), and the oxide ion's by 9%. Against the RPA at the same structures, 131 barriers of F, Cl, N₂ and the oxide ion differed by 8% in r²SCAN, 4% in HSE06, 5% in DD-PBE0 and 14% in HISS (root mean squares, over their mean of 1.3 eV). These defects' prefactors weren't tested, and nor was the harmonic approximation.", "lab_check": "We know of no measured barrier or rate that is surely this defect's, so these values are unchecked.", "cell": {"atoms": "In36 Ga12 Zn24 O96", "side_Å": 13.04, "film's_density_g/cm³": 6.19}, "site": "cell 3, site 135 (In2Ga), an O that was chosen at random, apart from its cell's others", "charges": [{"charge": "+1", "start": {"it_is": "a fluoride ion", "its_anions": [{"atom": "F", "its_metals_(and_how_many_O_each_has)": "Ga at 2.02 Å (4 O), In at 2.21 Å (4 O), In at 2.59 Å (5 O)", "Bader_charge_e": -0.8}]}, "search": "18 relaxations at neighbouring places, 9 NEBs and 8 saddles, some of which may be the same", "hops": [{"hop": "F moves to another place", "its_move_Å": 4.52, "its_metals": {"kept": "none", "lost": "In2Ga", "gained": "In2Zn"}, "from_its_site_at_the_start_and_the_end_Å": [0.3, 4.8], "an_O_ends_within_1_Å_of_where_it_was": false, "saddles_on_the_way": 1, "film's_change": {"furthest_move": "F by 4.52 Å", "move_over_0.5_Å": "1 F and 4 O", "bonds_broken": "1 In–O", "bonds_made": "2 In–O"}, "saddle": {"its_unstable_mode_moves_most": "F", "its_anions": [{"atom": "F", "its_metals_(and_how_many_O_each_has)": "Zn at 2.02 Å (3 O), Zn at 2.31 Å (3 O), Zn at 2.41 Å (4 O)", "Bader_charge_e": -0.81}], "atoms_within_3.5_Å_of_the_moving_F_xyz": "F 0.00 0.00 0.00; Zn -1.17 1.65 -0.09; Zn -0.28 -0.69 2.18; Zn 1.61 1.32 1.21; O 2.52 -0.01 0.11; Ga 2.00 -0.34 -1.70; O 0.01 2.55 1.25; O -2.83 0.66 0.13; O 0.61 -2.24 1.84; In 2.29 -2.08 0.60; O 1.00 0.74 2.96; O -1.18 2.33 -1.89; O -2.19 -0.41 -2.36; O 0.96 -0.76 -3.14; O -1.63 0.37 2.94", "imaginary_wavenumber_cm⁻¹": 117}, "end": {"it_is": "a fluoride ion", "its_anions": [{"atom": "F", "its_metals_(and_how_many_O_each_has)": "In at 2.15 Å (5 O), Zn at 2.20 Å (3 O), In at 2.38 Å (5 O)", "Bader_charge_e": -0.79}]}, "end_over_the_start_eV": {"r²SCAN": 1.2, "HSE06": 1.28, "DD-PBE0": 1.29, "HISS": 1.35, "HSE06, relaxed": 1.22}, "barrier_eV": {"r²SCAN": 1.58, "HSE06": 1.56, "DD-PBE0": 1.58, "HISS": 1.66, "HSE06, relaxed": 1.55}, "barrier's_range_across_methods": {"eV": 0.1, "percent_of_their_mean": 7}, "zero-point_change_eV": 0.01, "rates": {"100 °C": {"prefactor_THz": 2.4, "log10_of_the_rate_per_second": {"r²SCAN": -9.0, "HSE06": -8.7, "DD-PBE0": -8.9, "HISS": -10.0, "HSE06, relaxed": -8.6}, "range_in_decades": 1.4}, "250 °C": {"prefactor_THz": 2.5, "log10_of_the_rate_per_second": {"r²SCAN": -2.9, "HSE06": -2.7, "DD-PBE0": -2.8, "HISS": -3.6, "HSE06, relaxed": -2.6}, "range_in_decades": 1.0}, "400 °C": {"prefactor_THz": 2.5, "log10_of_the_rate_per_second": {"r²SCAN": 0.5, "HSE06": 0.7, "DD-PBE0": 0.6, "HISS": 0.0, "HSE06, relaxed": 0.8}, "range_in_decades": 0.8}}}], "barriers_of_the_other_hops_that_were_found,_in_r²SCAN_at_the_lower_cutoff_eV": [1.99, 2.01, 2.15, 2.78]}], "note_on_the_runs": "A run of rough relaxations has up to four, with the time of all and the steps of the longest.", "run_times": ["rough r²SCAN relaxations of a search, in our DFT code, 5 runs (168 atoms): 585 to 1,777 s each on 4 vCPUs (AMD EPYC, Intel Xeon).", "rough r²SCAN bands, with their saddles and descents, in our DFT code, 9 runs (168 atoms): 825 to 2,756 s each on 4 vCPUs (AMD EPYC, Intel Xeon).", "r²SCAN saddle search and single point, in our DFT code (168 atoms): 352 s on 8 vCPUs (Intel Xeon).", "single points in HSE06, DD-PBE0, HISS, with the search for lower states, in our DFT code, 2 runs (168 atoms): 52 to 62 s each on one H100.", "HSE06 saddle search and single point, in our DFT code (168 atoms): 31 s on one H100.", "r²SCAN relaxation and single point, in our DFT code (168 atoms): 265 s on 8 vCPUs (Intel Xeon).", "HSE06 relaxation and single point, in our DFT code (168 atoms): 26 s on one H100.", "the whole cell's rough r²SCAN force constants, by finite differences, in our DFT code, 2 runs (168 atoms): 204 to 209 s each on one H100."]}